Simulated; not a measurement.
{"formula": "La4YSn3", "space_group": "I4/mcm", "property": "orbital make-up of the electronic states", "method": {"name": "r²SCAN, with Löwdin's projections of the states", "program": "our DFT code", "known_error": "In our tests on 61 crystals, our DFT code and VASP agreed within 0.05 eV on a centre and 1 point on a share nine times in ten, but another choice of orbitals often changes a share by 10 to 60% of itself, and typically moves a centre by 0.1 eV, or by 0.3 for an early metal's d and 0.7 for a metal's p."}, "notes": ["Our DFT code projects the states on free atoms' orbitals, made orthogonal by Löwdin's method, and our own script averages over energy, so counts and shares are approximate.", "A shell's centre is the mean energy of the middle 80% of its filled states, over all its element's atoms, and its marks are the means around their 10% and 90% points. Its count includes its share of the bonds, so a formally empty shell has one too.", "Energies are from the Fermi level, and states are counted down to −12 eV, or −17 for La 5d, Y 4d, Sn 5s and Sn 5p. A shell may have gaps between its marks, so its centre is a mean and needn't be a level. Weight in a distant band can pull a mark far out, and the centre too.", "Densities of states are of both spins, and are converged to about 5%, except beside narrow peaks and in dips. Those at the Fermi level are averaged over about 0.1 eV, so beside a steep edge they take in its tail.", "The rest of the states lies in shells that aren't named, such as most elements' outer s, or in no orbital, as between the atoms. Most metals' empty p shells aren't projected on, so their neighbours' counts and shares take in part of that weight.", "The d shells of La and Y are wide enough to take in part of the neighbours' states, so their weight in the filled states and at the Fermi level can be too high.", "The f shell of La is empty in the free atom, so its count is mixed in from other states, and its weight in the filled states and at the Fermi level depends much on the projection.", "These states are calculated without spin–orbit coupling, which would split Sn 5p.", "The remaining notes are on the crystal's structure and ground state.", "r²SCAN can give a metal moments that are too large, or that the real one lacks, and can choose the wrong order."], "caution": "The crystal's structure or ground state is in some doubt; see the notes after the results.", "values": {"filled_shells": {"La 5d": {"electrons_per_atom": 2.1, "centre_eV": -1.6, "lower_mark_eV": -5.1, "upper_mark_eV": -0.2}, "La 4f": {"electrons_per_atom": 0.1, "centre_eV": -1.26, "lower_mark_eV": -3.3, "upper_mark_eV": -0.2}, "Y 4d": {"electrons_per_atom": 2.0, "centre_eV": -1.43, "lower_mark_eV": -4.7, "upper_mark_eV": -0.2}, "Sn 5s": {"electrons_per_atom": 1.3, "centre_eV": -7.2, "lower_mark_eV": -8.0, "upper_mark_eV": -5.7}, "Sn 5p": {"electrons_per_atom": 3.0, "centre_eV": -1.88, "lower_mark_eV": -3.1, "upper_mark_eV": -1.0}}, "states_at_the_fermi_level_per_eV_per_atom": 0.83, "mean_states_per_eV_per_atom_in_ranges_from_the_fermi_level": {"−1.5 to 0 eV": 0.7, "−0.3 to 0 eV": 0.8, "0 to 0.3 eV": 0.97, "0 to 1.5 eV": 1.31}, "shares_at_the_fermi_level_percent": {"La 5d": 71, "Y 4d": 10, "Sn 5p": 7, "La 4f": 5, "Sn 5s": 1, "the rest": 6}, "states_at_the_fermi_level_per_eV_per_atom_of_its_element": {"La 5d": 1.18, "La 4f": 0.083, "Y 4d": 0.69, "Sn 5s": 0.016, "Sn 5p": 0.15}}, "structure": {"cell": {"a": 12.634, "c": 6.401}, "sites": [["La", "16k", 0.0872, 0.2201, 0], ["Y", "4b", 0, 0.5, 0.25], ["Sn", "4a", 0, 0, 0.25], ["Sn", "8h", 0.1544, 0.6544, 0]], "relaxed_in": "r²SCAN", "starting_structure": "a guess, made by putting other elements into another crystal's structure, and relaxing or resizing it with learned potentials"}, "ground_state": {"method": "r²SCAN", "program": "our DFT code", "energy_above_hull_meV_per_atom": 0, "magnetic_order": "ferromagnetic", "kind_of_order_is_decided_in_this_method": false}, "notes_on_the_results": {"notes": ["Within 1.5 eV of the Fermi level the density of states, per eV and atom and averaged over about 0.1 eV, is highest (2.89) at the upper end of that range. Within 1.5 eV of the Fermi level it is lowest (0.30) at −0.60 eV.", "The remaining notes are on the crystal's structure and ground state.", "The magnetic order is undecided, since the lowest states are too close to rank with confidence."]}, "run_times": {"this_property": ["Our DFT code, r²SCAN single point with density of states (16 atoms, 6×6×6 k-mesh, 12×12×12 k-mesh for the density of states, spin-polarised): 4.1 min on 16 vCPUs (AMD EPYC)."]}}